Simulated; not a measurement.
{"material": "R3m NiS(11-20) on F-43m ZnTe(110)", "family": "metals on semiconductors and insulators", "design": {"substrate": "ZnTe", "film": "NiS", "fit": 1}, "method": "One abrupt interface between two stoichiometric slabs in vacuum, at 0 K, with the film strained to the substrate. Indices are on the axes of each space group's standard setting. Each crystal was relaxed beforehand in r²SCAN+rVV10 in VASP. The learned potential PET-MAD ranked its faces and endings, and with D3 chose the arrangement, and but for magnetic metals and some other magnets set the film's thinning and inner displacements and each slab's far face, which DFT holds as they are. r²SCAN+rVV10 in our DFT code (PAW, 480 eV, dipole correction) relaxed up to 6 Å on each side of the interface, and the same atoms of each slab alone, for up to three pairs of endings. The values are those of the pair with the highest work of separation less the cost of its two cuts, which is the potential's less what the bare slabs gain in DFT. Band edges are those of the unstrained bulk crystals in HSE06, plus any spin–orbit shift from r²SCAN in VASP, lined up by the atoms' potentials in each slab's middle, and followed to the interface along any field there.", "check_against_measurements": {"summary": "The barriers were compared with published measurements on 249 pairs, whatever face was measured and with a pair's two barriers related by its measured gap, and were 0.45 eV off for electrons and 0.53 for holes (root mean square), with the largest misses on wide gaps. Their differences between two substrates under one metal beat predicting none, though for electrons only narrowly without the gaps of over 5 eV, but those between two metals on one substrate didn't: they were 0.44 eV off against 0.38, though 70% of those measured at 0.2 eV or more had the right sign. The works were compared with those of 62 pairs, mostly from liquid drops on ceramics or glass and then raised by 28% (the median by which the solid metals' calculated surface energies exceed their liquids' measured surface tensions), and were 0.76 J/m² too high on average, most of all on nitrides, SiC and diamond, and their differences were worse than predicting none (1.04 against 0.54 J/m²). The dipole is unchecked. Where two metals' barriers were calculated to differ by 0.65 eV or more, the measured difference was typically a third of that, so a ranking of metals is the calculation's, and may not hold in real contacts. The 25 electron barriers that were calculated at 0.6 eV or less, with 1.5 eV or more for holes, were 0.5 eV too low on average. About a fifth of the library was added after this comparison: most of its magnets, ordered alloys and semimetals, every crystal of over 24 atoms, and those with Pr, Nd or a noble gas. Eleven electron barriers with those metals, seven of them Cr's, were then 0.77 eV off, or 0.43 without Cr on BN, which was 2.2 eV too low. Three more were stopped unfinished.", "properties": {"electron barrier": {"bar": "missed, with an error in a change of substrate of 0.63 eV, against a bar of 0.40 and 1.31 for predicting no change", "least_change_taken_as_resolved": "0.65 eV"}, "hole barrier": {"bar": "missed, with an error in a change of substrate of 0.80 eV, against a bar of 0.40 and 1.71 for predicting no change", "least_change_taken_as_resolved": "0.8 eV"}}, "failed": {"a barrier's change between two metals on one substrate": "an error of 0.44 eV, against a bar of 0.40 and 0.38 for predicting no change", "work of separation": "an error in a change of 1.04 J/m², against a bar of 0.45 and 0.54 for predicting no change"}}, "known_limit": "Against measurements of liquid metals on crystals with a gap, this method's works of separation did worse than predicting no change. They are those of ideal, clean faces, and can be many times the measured ones, above all on diamond, SiC and nitrides. Our DFT code often warns that a k-mesh, which is shifted off Γ, lacks the crystal's symmetry. For 107 bulk crystals with that warning, the HSE06 gaps were within 0.1 eV of VASP's. Its effect on the slabs is untested.", "warnings": ["Nothing tests how far the two crystals would react in time, or whether this interface could be grown. Other faces, endings or oxygen contents can give very different values."], "substrate": {"formula": "ZnTe", "space_group": "F-43m", "lattice_lengths_A": [6.085, 6.085, 6.085], "face": "(110)", "cells_in_the_ending": 1, "outer_planes_before_relaxing": "ZnTe, ZnTe at 2.2 Å", "on_the_relaxed_bare_face": "each element's outermost atom lies at a depth of 0.0 Å for Te and 0.7 Å for Zn", "hse06_gap_eV": 2.03, "r2scan_rvv10_gap_without_spin_orbit_coupling_eV": 1.83, "spin_orbit_coupling_included": true, "bare_ionisation_energy_eV": 5.37, "bare_electron_affinity_eV": 3.34}, "film": {"formula": "NiS", "space_group": "R3m", "lattice_lengths_A": [9.471, 9.471, 3.118], "face": "(11-20)", "cells_in_the_ending": 1, "outer_planes_before_relaxing": "S, Ni at 0.3 Å, NiS at 1.6 Å, Ni at 2.8 Å", "on_the_relaxed_bare_face": "each element's outermost atom lies at a depth of 0.0 Å for S and 0.5 Å for Ni", "note": "The lattice lengths are the unstrained crystal's, and the bare levels the strained film's.", "bare_work_function_eV": 5.37}, "fit": "6 cells of NiS(11-20) on 4 of ZnTe(110), with [1-105] along [1-1-2], in 104.7 Å² and 180 atoms; the film is strained by +3.9% and −1.5% in the plane and −0.7% along its normal", "values": {"electron_barrier_eV": 1.48, "hole_barrier_eV": 0.56, "work_of_separation_J_per_m2": 0.38, "shortest_distance_across_A": 2.37, "interface_dipole_eV": 0.56}, "standard_errors": {}, "definitions": {"electron_barrier_eV": "The substrate's conduction edge less the Fermi level.", "hole_barrier_eV": "The Fermi level less the substrate's valence edge.", "work_of_separation_J_per_m2": "The energy to part the interface into two relaxed slabs, with the film still strained.", "shortest_distance_across_A": "The shortest distance between an atom of the substrate and one of the film.", "interface_dipole_eV": "How far joining raises the film's levels against the substrate's, from where a common vacuum level puts them."}, "search": ["the learned potential PET-MAD, with D3's dispersion, relaxed 48 placings of 3 pairs of endings, and has a work of separation of 0.46 J/m² for this one", "ZnTe ends, before relaxing and in one cell of its face, in ZnTe, ZnTe at 2.2 Å", "NiS ends, before relaxing and in one cell of its face, in S, Ni at 0.3 Å, NiS at 1.6 Å, Ni at 2.8 Å"], "other_endings": ["in the same DFT with NiS ending in Ni, S at 0.3 Å, S at 1.9 Å, Ni at 2.2 Å, which ranks 0.30 J/m² behind: electron barrier 1.48 eV, hole barrier 0.55 eV, dipole +0.85 eV and work of separation 0.20 J/m², with a bare work function of 5.68 eV for NiS and S–Zn nearest across (its joined cell's furthest atom, of Ni, moved 1.42 Å; less sure, for a rearranged joined cell and a rearranged bare slab)", "in the same DFT with NiS ending in NiS, Ni at 1.2 Å, S at 1.6 Å, which ranks 0.32 J/m² behind: electron barrier 1.32 eV, hole barrier 0.72 eV, dipole +0.74 eV and work of separation 0.02 J/m², with a bare work function of 5.39 eV for NiS and S–Zn nearest across (its joined cell's furthest atom, of S, moved 1.01 Å; less sure, for a rearranged bare slab)"], "bonding": "shortest distance across 2.37 Å (S–Zn, the film's atom first); contacts within 1.17 times their covalent radii and 0.7 Å of both atoms' shortest: S–Zn 2.9 per nm² at 2.37–2.50 Å, Ni–Zn 1.0 per nm² at 2.47 Å, Ni–Te 2.9 per nm² at 2.59–2.95 Å, S–Te 1.0 per nm² at 2.75 Å", "structure": {"cell_A": [[4.303, 6.085, 0.0], [-12.909, 6.085, 0.0], [0.0, 0.0, 46.08]], "symbols": "Zn Te Zn Te Zn Te Zn Te Zn Te Zn Te Zn Te Zn Te Zn Te Zn Te Zn Te Zn Te Zn Te Zn Te Zn Te Zn Te Zn Te Zn Te Zn Te Zn Te Zn Te Zn Te Zn Te Zn Te Zn Te Zn Te Zn Te Zn Te Zn Te Zn Te Zn Te Zn Te Zn Te Zn Te Zn Te Zn Te S Ni Ni S Ni S S Ni Ni S Ni S S Ni Ni S Ni S S Ni Ni S Ni S S Ni Ni S Ni S S Ni Ni S Ni S S Ni Ni S Ni S S Ni Ni S Ni S S Ni Ni S Ni S S Ni Ni S Ni S S Ni Ni S Ni S S Ni Ni S Ni S S Ni Ni S Ni S S Ni Ni S Ni S S Ni Ni S Ni S S Ni Ni S Ni S S Ni Ni S Ni S S Ni Ni S Ni S", "substrate_atoms": 72, "positions_from_the_learned_potential_A": [[-8.61, 5.62, 7.71], [-6.46, 10.49, 6.98], [-6.46, 9.14, 9.24], [-8.61, 7.61, 9.34], [-8.61, 12.16, 11.49], [-6.45, 10.63, 11.45], [-6.45, 9.13, 13.61], [-8.61, 7.61, 13.61], [-8.61, 6.09, 15.76], [-6.45, 10.65, 15.76], [-6.45, 9.13, 17.92], [-8.61, 7.61, 17.92], [-8.6, 6.18, 20.11], [-6.42, 10.71, 20.03], [-6.36, 9.3, 22.23], [-8.54, 7.8, 22.21], [-8.43, 6.09, 24.13], [-6.21, 10.68, 24.42], [-4.31, 5.62, 7.71], [-6.46, 4.4, 6.98], [-6.46, 3.06, 9.24], [-4.31, 7.61, 9.34], [-8.61, 6.07, 11.49], [-6.45, 4.55, 11.45], [-2.15, 9.13, 13.61], [-4.3, 7.61, 13.61], [-4.3, 6.09, 15.76], [-6.45, 4.56, 15.76], [-2.15, 9.13, 17.92], [-4.3, 7.61, 17.92], [-4.29, 6.09, 20.08], [-6.46, 4.62, 20.02], [-2.1, 9.02, 22.01], [-4.31, 7.66, 22.22], [-4.25, 6.37, 24.56], [-6.26, 4.63, 23.97], [-8.61, 11.7, 7.71], [2.15, 4.4, 6.98], [2.15, 3.06, 9.24], [-0.0, 1.53, 9.34], [0.0, 6.07, 11.49], [2.15, 4.55, 11.45], [2.15, 3.04, 13.61], [0.0, 1.52, 13.61], [0.0, 0.0, 15.76], [2.15, 4.56, 15.76], [2.15, 3.04, 17.92], [-0.0, 1.52, 17.92], [0.0, 0.01, 20.07], [2.16, 4.55, 20.08], [2.12, 3.08, 22.29], [0.03, 1.5, 22.24], [-8.5, 12.0, 24.25], [2.01, 4.64, 24.4], [-0.01, 5.62, 7.71], [-2.15, 4.4, 6.98], [-2.15, 3.06, 9.24], [-0.0, 7.61, 9.34], [-4.3, 6.07, 11.49], [-2.15, 4.55, 11.45], [-2.15, 3.04, 13.61], [-0.0, 7.61, 13.61], [0.0, 6.09, 15.76], [-2.15, 4.56, 15.76], [-2.15, 3.04, 17.92], [-0.0, 7.61, 17.92], [-0.01, 6.0, 20.02], [-2.18, 4.51, 20.08], [-2.22, 2.81, 22.11], [-0.06, 7.44, 22.21], [-0.31, 5.9, 24.36], [-2.47, 4.45, 24.13], [-8.21, 9.28, 39.1], [-8.6, 4.35, 38.55], [-7.22, 7.94, 37.45], [-5.1, 8.63, 37.55], [-8.62, 4.51, 36.14], [-8.03, 9.3, 35.88], [-4.82, 7.79, 34.31], [-6.86, 9.07, 33.97], [-4.69, 9.49, 32.73], [-8.31, 10.3, 32.74], [-6.86, 9.06, 31.5], [-4.81, 7.78, 31.13], [-8.03, 9.28, 29.62], [-8.6, 4.54, 29.31], [-7.23, 7.98, 28.02], [-5.08, 8.59, 27.77], [-8.72, 4.41, 26.84], [-8.28, 9.29, 26.46], [-1.75, 6.23, 39.1], [-2.15, 1.3, 38.55], [-0.77, 4.9, 37.45], [1.36, 5.59, 37.55], [-2.17, 1.46, 36.14], [-1.58, 6.26, 35.88], [1.63, 4.74, 34.31], [-0.4, 6.02, 33.97], [1.77, 6.44, 32.73], [-1.86, 7.26, 32.74], [-0.4, 6.02, 31.5], [1.63, 4.74, 31.17], [-1.65, 6.29, 29.6], [-2.21, 1.5, 29.35], [-0.74, 4.95, 28.06], [1.37, 5.72, 28.03], [-2.09, 1.42, 26.96], [-1.44, 6.44, 26.47], [3.98, 6.23, 39.1], [-9.32, 7.39, 38.55], [-7.94, 10.98, 37.45], [-10.12, 5.59, 37.55], [-9.34, 7.55, 36.14], [-0.14, 0.17, 35.88], [-9.84, 4.74, 34.31], [-11.88, 6.02, 33.97], [-9.71, 6.44, 32.73], [-0.42, 1.17, 32.74], [-11.88, 6.02, 31.5], [-9.82, 4.73, 31.16], [-0.14, 0.16, 29.64], [-9.32, 7.51, 29.38], [-7.96, 10.94, 28.07], [-10.15, 5.61, 28.04], [-9.42, 7.47, 26.99], [-0.22, 0.28, 26.54], [-2.47, 9.28, 39.1], [-2.87, 4.35, 38.55], [-1.48, 7.94, 37.45], [-3.66, 2.54, 37.55], [-2.89, 4.51, 36.14], [-6.6, 3.22, 35.88], [-3.39, 1.7, 34.31], [-5.42, 2.98, 33.97], [-3.25, 3.4, 32.73], [-6.88, 4.21, 32.74], [-5.42, 2.98, 31.5], [-3.4, 1.71, 31.17], [-6.65, 3.24, 29.56], [-2.94, 4.53, 29.2], [-1.46, 8.08, 27.99], [-3.63, 2.66, 27.94], [-2.76, 4.35, 26.73], [-6.88, 3.3, 26.27], [-1.04, 3.19, 39.1], [2.87, 4.35, 38.55], [-0.05, 1.85, 37.45], [-10.84, 8.63, 37.55], [2.85, 4.51, 36.14], [-0.86, 3.22, 35.88], [-10.56, 7.79, 34.31], [0.32, 2.98, 33.97], [-10.43, 9.49, 32.73], [-1.14, 4.21, 32.74], [0.31, 2.98, 31.5], [-10.55, 7.78, 31.18], [-0.88, 3.26, 29.62], [2.82, 4.51, 29.3], [-0.0, 1.91, 28.13], [-10.84, 8.73, 28.07], [2.81, 4.42, 26.87], [-0.83, 3.23, 26.51], [-7.49, 6.23, 39.1], [-3.58, 7.39, 38.55], [-6.5, 4.9, 37.45], [-4.38, 5.59, 37.55], [-3.6, 7.55, 36.14], [-7.32, 6.26, 35.88], [-4.1, 4.74, 34.31], [-6.14, 6.02, 33.97], [-3.97, 6.44, 32.73], [-7.59, 7.26, 32.74], [-6.14, 6.02, 31.5], [-4.11, 4.74, 31.12], [-7.25, 6.26, 29.56], [-3.61, 7.55, 29.2], [-6.51, 4.88, 27.97], [-4.36, 5.6, 27.74], [-3.53, 7.38, 26.7], [-7.63, 6.36, 26.38]], "relaxed_positions_A": [[-8.61, 5.62, 7.71], [-6.46, 10.49, 6.98], [-6.46, 9.14, 9.24], [-8.61, 7.61, 9.34], [-8.61, 12.16, 11.49], [-6.45, 10.63, 11.45], [-6.45, 9.13, 13.61], [-8.61, 7.61, 13.61], [-8.61, 6.09, 15.76], [-6.45, 10.65, 15.76], [-6.45, 9.13, 17.92], [-8.61, 7.61, 17.92], [-8.59, 6.17, 20.11], [-6.41, 10.72, 20.03], [-6.33, 9.31, 22.24], [-8.52, 7.83, 22.18], [-8.38, 6.08, 24.05], [-6.15, 10.69, 24.44], [-4.31, 5.62, 7.71], [-6.46, 4.4, 6.98], [-6.46, 3.06, 9.24], [-4.31, 7.61, 9.34], [-8.61, 6.07, 11.49], [-6.45, 4.55, 11.45], [-2.15, 9.13, 13.61], [-4.3, 7.61, 13.61], [-4.3, 6.09, 15.76], [-6.45, 4.56, 15.76], [-2.15, 9.13, 17.92], [-4.3, 7.61, 17.92], [-4.28, 6.09, 20.08], [-6.46, 4.61, 20.02], [-2.08, 9.02, 22.03], [-4.29, 7.66, 22.21], [-4.2, 6.42, 24.58], [-6.21, 4.66, 23.98], [-8.61, 11.7, 7.71], [2.15, 4.4, 6.98], [2.15, 3.06, 9.24], [-0.0, 1.53, 9.34], [0.0, 6.07, 11.49], [2.15, 4.55, 11.45], [2.15, 3.04, 13.61], [0.0, 1.52, 13.61], [0.0, 0.0, 15.76], [2.15, 4.56, 15.76], [2.15, 3.04, 17.92], [0.0, 1.52, 17.92], [0.01, 0.0, 20.07], [2.16, 4.55, 20.08], [2.12, 3.08, 22.28], [0.04, 1.49, 22.24], [-8.47, 11.99, 24.26], [2.04, 4.62, 24.41], [-0.01, 5.62, 7.71], [-2.15, 4.4, 6.98], [-2.15, 3.06, 9.24], [-0.0, 7.61, 9.34], [-4.3, 6.07, 11.49], [-2.15, 4.55, 11.45], [-2.15, 3.04, 13.61], [0.0, 7.61, 13.61], [0.0, 6.09, 15.76], [-2.15, 4.56, 15.76], [-2.15, 3.04, 17.92], [0.0, 7.61, 17.92], [-0.02, 6.0, 20.02], [-2.18, 4.5, 20.07], [-2.21, 2.82, 22.12], [-0.05, 7.42, 22.22], [-0.3, 5.86, 24.37], [-2.48, 4.43, 24.14], [-8.23, 9.28, 39.12], [-8.62, 4.35, 38.57], [-7.24, 7.95, 37.46], [-5.12, 8.64, 37.57], [-8.65, 4.51, 36.15], [-8.05, 9.31, 35.9], [-4.84, 7.79, 34.33], [-6.88, 9.07, 33.99], [-4.71, 9.49, 32.75], [-8.33, 10.31, 32.75], [-6.88, 9.07, 31.52], [-4.83, 7.79, 31.15], [-8.06, 9.27, 29.64], [-8.64, 4.49, 29.28], [-7.22, 7.96, 28.06], [-5.08, 8.62, 27.86], [-8.73, 4.41, 26.82], [-8.23, 9.29, 26.5], [-1.77, 6.24, 39.12], [-2.17, 1.31, 38.57], [-0.79, 4.9, 37.46], [1.34, 5.59, 37.57], [-2.19, 1.47, 36.15], [-1.6, 6.27, 35.9], [1.61, 4.75, 34.33], [-0.42, 6.03, 33.99], [1.74, 6.45, 32.75], [-1.88, 7.26, 32.75], [-0.42, 6.03, 31.52], [1.61, 4.75, 31.18], [-1.66, 6.27, 29.62], [-2.2, 1.45, 29.38], [-0.77, 4.94, 28.07], [1.35, 5.7, 27.99], [-2.1, 1.43, 26.98], [-1.47, 6.46, 26.49], [3.96, 6.24, 39.12], [-9.34, 7.4, 38.57], [-7.96, 10.99, 37.46], [-10.14, 5.59, 37.57], [-9.36, 7.56, 36.15], [-0.16, 0.18, 35.9], [-9.86, 4.75, 34.33], [-11.9, 6.03, 33.99], [-9.73, 6.45, 32.75], [-0.44, 1.18, 32.75], [-11.9, 6.03, 31.52], [-9.85, 4.74, 31.17], [-0.18, 0.15, 29.66], [-9.35, 7.5, 29.39], [-7.98, 10.95, 28.08], [-10.17, 5.63, 28.02], [-9.42, 7.51, 27.0], [-0.22, 0.3, 26.55], [-2.49, 9.28, 39.12], [-2.89, 4.35, 38.57], [-1.5, 7.95, 37.46], [-3.69, 2.55, 37.57], [-2.91, 4.51, 36.15], [-6.62, 3.22, 35.9], [-3.41, 1.71, 34.33], [-5.44, 2.99, 33.99], [-3.28, 3.41, 32.75], [-6.9, 4.22, 32.75], [-5.44, 2.99, 31.52], [-3.42, 1.72, 31.19], [-6.64, 3.24, 29.57], [-2.96, 4.53, 29.23], [-1.44, 8.06, 28.03], [-3.63, 2.65, 28.03], [-2.77, 4.31, 26.77], [-6.86, 3.31, 26.29], [-1.06, 3.2, 39.12], [2.85, 4.35, 38.57], [-0.07, 1.86, 37.46], [-10.86, 8.64, 37.57], [2.83, 4.51, 36.15], [-0.88, 3.22, 35.9], [-10.58, 7.79, 34.33], [0.29, 2.99, 33.99], [-10.45, 9.49, 32.75], [-1.16, 4.22, 32.75], [0.29, 2.99, 31.52], [-10.58, 7.79, 31.2], [-0.9, 3.24, 29.65], [2.8, 4.5, 29.3], [-0.01, 1.9, 28.16], [-10.85, 8.73, 28.1], [2.82, 4.39, 26.87], [-0.83, 3.24, 26.54], [-7.51, 6.24, 39.12], [-3.6, 7.4, 38.57], [-6.52, 4.9, 37.46], [-4.4, 5.59, 37.57], [-3.63, 7.56, 36.15], [-7.34, 6.27, 35.9], [-4.13, 4.75, 34.33], [-6.16, 6.03, 33.99], [-3.99, 6.45, 32.75], [-7.62, 7.26, 32.75], [-6.16, 6.03, 31.52], [-4.13, 4.76, 31.14], [-7.31, 6.24, 29.6], [-3.61, 7.54, 29.23], [-6.54, 4.91, 27.97], [-4.38, 5.6, 27.67], [-3.55, 7.42, 26.73], [-7.65, 6.38, 26.38]], "largest_force_eV_per_A": 0.036}, "run_times": ["structure search with the learned potential PET-MAD and D3 (180 atoms): 297 s on 16 vCPUs (Intel Xeon).", "r²SCAN+rVV10 potentials and edges of a bulk crystal in our DFT code (2 atoms): 4 s on 16 vCPUs (AMD EPYC).", "HSE06 band edges of a bulk crystal in our DFT code (2 atoms): 26 s on 16 vCPUs (Intel Xeon).", "r²SCAN+rVV10 relaxation of a slab in our DFT code, 7 runs (72 to 180 atoms): 38 to 720 s each on 16 vCPUs (AMD EPYC, Intel Xeon).", "r²SCAN+rVV10 single point of a slab in our DFT code, 7 runs (72 to 180 atoms): 73 to 461 s each on 16 vCPUs (AMD EPYC, Intel Xeon)."]}